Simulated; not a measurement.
{"material": "Fm-3m GeTe(100) on I-42m Cu₂CdGeSe₄(001)", "family": "junctions of semiconductors and insulators", "design": {"substrate": "Cu2CdGeSe4", "film": "GeTe Fm-3m", "fit": 1}, "method": "One abrupt interface between two stoichiometric slabs in vacuum, at 0 K, with the film strained to the substrate. Indices are on the axes of each space group's standard setting. Each crystal was relaxed beforehand in r²SCAN+rVV10 in VASP. The learned potential PET-MAD ranked its faces and endings, and with D3 chose the arrangement, and but for magnetic metals and some other magnets set the film's thinning and inner displacements and each slab's far face, which DFT holds as they are. r²SCAN+rVV10 in our DFT code (PAW, 480 eV, dipole correction) relaxed up to 6 Å on each side of the interface, and the same atoms of each slab alone, for up to three pairs of endings. The values are those of the pair with the highest work of separation less the cost of its two cuts, which is the potential's less what the bare slabs gain in DFT. Band edges are those of the unstrained bulk crystals in HSE06, plus any spin–orbit shift from r²SCAN in VASP, lined up by the atoms' potentials in each slab's middle, and followed to the interface along any field there.", "check_against_measurements": {"summary": "The valence offsets were compared with published measurements on 103 pairs, whatever face was measured, and the conduction offsets on 40, many of them derived from measured gaps. They were 0.91 and 0.93 eV off (root mean square). Half of the valence offsets were within 0.38 eV, but 19 missed by over 1 eV, and the worst by 3.9 eV. Sorted afterwards, those with a face that is said to be made neutral by a partly filled plane, or with a warning of a field, did no better than predicting no change, and those with a gap of over 6 eV were about 1.2 eV off. The work and the dipole are unchecked. About a fifth of the library was added after this comparison: most of its magnets, ordered alloys and semimetals, every crystal of over 24 atoms, and those with Pr, Nd or a noble gas.", "properties": {"valence offset": {"bar": "missed, with a mean error in a change of 0.92 eV, against a bar of 0.35 and 1.76 for predicting no change", "least_change_taken_as_resolved": "0.95 eV"}, "conduction offset": {"bar": "missed, with a mean error in a change of 0.70 eV, against a bar of 0.35 and 1.42 for predicting no change", "least_change_taken_as_resolved": "0.95 eV"}}}, "warnings": ["Spin–orbit coupling may close or invert GeTe's gap, which these edges don't allow for, so they may be out by a few tenths of an eV.", "Nothing tests how far the two crystals would react in time, or whether this interface could be grown. Other faces, endings or oxygen contents can give very different values."], "caution": "Some of these results are doubtful; see the notes after them.", "substrate": {"formula": "Cu2CdGeSe4", "space_group": "I-42m", "lattice_lengths_A": [5.754, 5.754, 11.037], "face": "(001)", "cells_in_the_ending": 1, "outer_planes_before_relaxing": "Cu, Se₂ at 1.3 Å, CdGe at 2.8 Å (the cut goes through a plane of Cu₂, and leaves it partly filled, with Cu)", "on_the_relaxed_bare_face": "each element's outermost atom lies at a depth of 0.0 Å for Cu, 0.1 Å for Se, 1.5 Å for Cd and 1.6 Å for Ge", "hse06_gap_eV": 0.83, "r2scan_rvv10_gap_without_spin_orbit_coupling_eV": 0.17, "spin_orbit_coupling_included": true, "bare_ionisation_energy_eV": 5.3, "bare_electron_affinity_eV": 4.47}, "film": {"formula": "GeTe", "space_group": "Fm-3m", "lattice_lengths_A": [5.945, 5.945, 5.945], "face": "(100)", "cells_in_the_ending": 1, "outer_planes_before_relaxing": "GeTe, GeTe at 3.0 Å", "on_the_relaxed_bare_face": "each element's outermost atom lies at a depth of 0.0 Å for Te and 0.2 Å for Ge", "note": "The lattice lengths are the unstrained crystal's, and the bare levels the strained film's.", "hse06_gap_eV": 0.28, "r2scan_rvv10_gap_without_spin_orbit_coupling_eV": 0.12, "spin_orbit_coupling_included": true, "bare_ionisation_energy_eV": 4.25, "bare_electron_affinity_eV": 3.97}, "fit": "2 cells of GeTe(100) on 1 of Cu₂CdGeSe₄(001), with [010] along [100], in 33.1 Å² and 64 atoms; the film is strained by −3.2% and −3.2% in the plane and +0.0% along its normal", "values": {"valence_offset_eV": 0.77, "conduction_offset_eV": 0.22, "work_of_separation_J_per_m2": 0.55, "shortest_distance_across_A": 2.83, "interface_dipole_eV": -0.28, "alignment": "staggered (type II), with the lower conduction edge in Cu₂CdGeSe₄ and the higher valence edge in GeTe"}, "standard_errors": {"valence_offset_eV": 0.2, "conduction_offset_eV": 0.2, "interface_dipole_eV": 0.2}, "definitions": {"valence_offset_eV": "The film's valence edge less the substrate's.", "conduction_offset_eV": "The film's conduction edge less the substrate's.", "work_of_separation_J_per_m2": "The energy to part the interface into two relaxed slabs, with the film still strained.", "shortest_distance_across_A": "The shortest distance between an atom of the substrate and one of the film.", "interface_dipole_eV": "How far joining raises the film's levels against the substrate's, from where a common vacuum level puts them.", "standard_errors": "Rough allowances for tied endings, a field in a slab, charge in r²SCAN's bands or a semimetal's gap on the k-mesh. They aren't statistical, and leave out the method's own error."}, "search": ["the learned potential PET-MAD, with D3's dispersion, relaxed 32 placings, and has a work of separation of 0.53 J/m² for this one", "Cu₂CdGeSe₄ ends, before relaxing and in one cell of its face, in Cu, Se₂ at 1.3 Å, CdGe at 2.8 Å (the cut goes through a plane of Cu₂, and leaves it partly filled, with Cu)", "GeTe ends, before relaxing and in one cell of its face, in GeTe, GeTe at 3.0 Å"], "other_endings": [], "bonding": "shortest distance across 2.83 Å (Te–Cu, the film's atom first); contacts within 1.17 times their covalent radii and 0.7 Å of both atoms' shortest: Te–Cu 6.0 per nm² at 2.83–2.89 Å, Ge–Cu 3.0 per nm² at 2.84 Å", "structure": {"cell_A": [[5.754, 0.0, 0.0], [0.0, 5.754, 0.0], [0.0, 0.0, 57.6]], "symbols": "Cu Se Se Cd Ge Se Se Cu Cu Se Se Cd Ge Se Se Cu Cu Se Se Cd Ge Se Se Cu Cu Se Se Cd Ge Se Se Cu Ge Te Ge Te Ge Te Ge Te Ge Te Ge Te Ge Te Ge Te Ge Te Ge Te Ge Te Ge Te Ge Te Ge Te Ge Te Ge Te", "substrate_atoms": 32, "positions_from_the_learned_potential_A": [[2.88, 0.01, 7.14], [1.17, 4.33, 7.19], [4.6, 1.44, 7.19], [2.87, 2.88, 8.64], [5.75, 5.75, 8.72], [4.41, 4.42, 10.2], [1.34, 1.33, 10.2], [5.75, 2.88, 11.45], [2.88, 5.75, 11.45], [4.2, 1.55, 12.72], [1.55, 4.2, 12.72], [0.0, 0.0, 14.21], [2.88, 2.88, 14.21], [1.55, 1.55, 15.71], [4.2, 4.2, 15.71], [2.88, 0.0, 16.97], [0.0, 2.88, 16.97], [1.33, 4.43, 18.24], [4.43, 1.33, 18.24], [2.88, 2.88, 19.73], [0.0, 0.0, 19.73], [4.43, 4.43, 21.23], [1.33, 1.33, 21.23], [0.0, 2.88, 22.48], [2.88, 5.75, 22.5], [4.21, 1.56, 23.74], [1.54, 4.2, 23.75], [5.75, 0.01, 25.24], [2.87, 2.88, 25.24], [1.69, 1.4, 26.72], [4.12, 4.3, 26.74], [0.0, 2.81, 27.47], [4.11, 1.6, 50.23], [4.25, 4.35, 50.46], [4.16, 4.42, 47.59], [4.24, 1.49, 47.46], [4.2, 1.52, 44.47], [4.2, 4.4, 44.47], [4.2, 4.4, 41.5], [4.2, 1.52, 41.5], [4.2, 1.52, 38.53], [4.2, 4.4, 38.53], [4.2, 4.4, 35.56], [4.2, 1.52, 35.56], [4.18, 1.5, 32.49], [4.24, 4.39, 32.57], [4.06, 4.35, 29.72], [4.29, 1.52, 29.56], [1.23, 4.48, 50.23], [1.37, 1.47, 50.46], [1.28, 1.54, 47.59], [1.36, 4.36, 47.46], [1.32, 4.4, 44.47], [1.32, 1.52, 44.47], [1.32, 1.52, 41.5], [1.32, 4.4, 41.5], [1.32, 4.4, 38.53], [1.32, 1.52, 38.53], [1.32, 1.52, 35.56], [1.32, 4.4, 35.56], [1.26, 4.38, 32.47], [1.38, 1.51, 32.61], [1.27, 1.53, 29.77], [1.34, 4.39, 29.55]], "relaxed_positions_A": [[2.88, 0.01, 7.14], [1.17, 4.33, 7.19], [4.6, 1.44, 7.19], [2.87, 2.88, 8.64], [5.75, 5.75, 8.72], [4.41, 4.42, 10.2], [1.34, 1.33, 10.2], [5.75, 2.88, 11.45], [2.88, 5.75, 11.45], [4.2, 1.55, 12.72], [1.55, 4.2, 12.72], [0.0, 0.0, 14.21], [2.88, 2.88, 14.21], [1.55, 1.55, 15.71], [4.2, 4.2, 15.71], [2.88, 0.0, 16.97], [0.0, 2.88, 16.97], [1.33, 4.43, 18.24], [4.43, 1.33, 18.24], [2.88, 2.88, 19.73], [0.0, 0.0, 19.73], [4.43, 4.43, 21.23], [1.33, 1.33, 21.23], [0.0, 2.88, 22.48], [2.87, 5.75, 22.49], [4.21, 1.55, 23.73], [1.54, 4.21, 23.74], [5.75, 0.01, 25.24], [2.88, 2.88, 25.24], [1.7, 1.4, 26.72], [4.14, 4.27, 26.74], [0.02, 2.78, 27.54], [4.14, 1.61, 50.24], [4.29, 4.35, 50.47], [4.19, 4.42, 47.6], [4.27, 1.49, 47.46], [4.23, 1.52, 44.47], [4.23, 4.4, 44.47], [4.23, 4.4, 41.5], [4.23, 1.52, 41.5], [4.23, 1.52, 38.53], [4.23, 4.4, 38.53], [4.23, 4.4, 35.56], [4.23, 1.52, 35.56], [4.17, 1.53, 32.49], [4.23, 4.4, 32.58], [4.06, 4.38, 29.73], [4.26, 1.51, 29.57], [1.26, 4.48, 50.24], [1.41, 1.48, 50.47], [1.32, 1.54, 47.6], [1.4, 4.36, 47.46], [1.36, 4.4, 44.47], [1.36, 1.52, 44.47], [1.36, 1.52, 41.5], [1.36, 4.4, 41.5], [1.36, 4.4, 38.53], [1.36, 1.52, 38.53], [1.36, 1.52, 35.56], [1.36, 4.4, 35.56], [1.25, 4.37, 32.47], [1.38, 1.52, 32.62], [1.25, 1.51, 29.77], [1.32, 4.4, 29.55]], "largest_force_eV_per_A": 0.048}, "notes_on_the_results": {"known_limit": "Our DFT code often warns that a k-mesh, which is shifted off Γ, lacks the crystal's symmetry. For 107 bulk crystals with that warning, the HSE06 gaps were within 0.1 eV of VASP's. Its effect on the slabs is untested. ", "warnings": ["Cu₂CdGeSe₄'s bare levels, and so the dipole, are those of its partly filled plane, and may be far from a real surface's. So may the line-up, where the crystals hardly bond.", "In r²SCAN's narrower gaps the two crystals' bands overlap, so charge that passes between them may make the offsets too small."]}, "run_times": ["structure search with the learned potential PET-MAD and D3 (64 atoms): 245 s on 16 vCPUs (AMD EPYC).", "r²SCAN+rVV10 potentials and edges of a bulk crystal in our DFT code, 2 runs (2 to 8 atoms): 3 to 15 s each on 16 vCPUs (AMD EPYC).", "HSE06 band edges of a bulk crystal in our DFT code, 2 runs (2 to 8 atoms): 5 to 19 s each on 16 vCPUs (AMD EPYC).", "r²SCAN+rVV10 relaxation of a slab in our DFT code, 3 runs (32 to 64 atoms): 47 to 210 s each on 16 vCPUs (AMD EPYC).", "r²SCAN+rVV10 single point of a slab in our DFT code, 3 runs (32 to 64 atoms): 35 to 76 s each on 16 vCPUs (AMD EPYC, Intel Xeon)."]}